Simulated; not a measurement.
{"property": "how strain changes a point defect's energies", "host": "4H-SiC", "formula": "SiC", "defect": "Si on a site of C", "symbol": "Si_C", "method": "Plane-wave PAW DFT, in a supercell of 400 sites with one k-point at Γ, Gaussian smearing of 0.01 eV and no symmetry, at 0 K and without vibrations, dispersion or spin–orbit coupling. Each charge starts from its own lowest site, structure and spin, which a search of many sites, rebonded shapes and random moves had found in r²SCAN and HSE06, without strain and with an older build. HSE06 relaxed the atoms to 0.005 eV/Å without strain, and to 0.01 at each strain of the series. DD-r²SCAN and r²SCAN each moved the atoms again, without strain. Each method has its own lattice and elastic constants, and its cutoff's middle is 390 eV in HSE06, 450 eV in DD-r²SCAN and 450 eV in r²SCAN. DD-r²SCAN is a dielectric-dependent global hybrid on r²SCAN, whose 15.1% of exact exchange is the inverse of r²SCAN's optical permittivity. G₀W₀ gives only the slope of the host's gap, on r²SCAN's orbitals and lattice and among 6×6×2 k-points. Each relaxed cell was searched for lower electronic states, with an open shell's net spin held. A strained one starts from the unstrained structure and magnetic order, so another form may come lower under strain. Dipoles come from the stress less the perfect supercell's, averaged over the defect's own symmetry. Charged formation energies have Kumagai and Oba's correction, with r²SCAN's static permittivity and its slope in the strain. Their dipoles take the band edge's own slope, in place of the program's estimated offset.", "known_error": "Against measurements, and as a share of their mean size, HSE06 missed the volumes of 12 dopants in Si, Ge, GaAs and diamond by 20% on average, the pressure shifts of 16 levels in Si, Ge, GaAs and InP by 19%, and the traceless dipoles of 6 defects in Si and diamond by 26%, with every clear sign right. Most of those levels' shifts are largely the band's own. No other host was checked, and so no oxide or nitride.", "definitions": "Strain and stress are positive in tension. The conventional cell's a lies along x and its b in the plane of x and y, and tensors are listed as xx, yy, zz, yz, xz and xy. The elastic dipole is minus the formation energy's slope in the strain, with the atoms' chemical potentials fixed. The relaxation volume is that energy's slope in the pressure, where 1 Å³ is 6.24 meV/GPa. It's the crystal's change of volume at a fixed number of sites. An atom's listed neighbours are only its nearest, and may leave out bonds that are over about a tenth longer. A charged defect's values depend on where its electrons go, and have the Fermi level tied to the valence band's top unless they name the conduction band. Where a strain splits either edge, dipoles and slopes take its mean, while the series takes the highest valence state and the lowest conduction one. Under biaxial strain the crystal is a film on the named plane with a free face, and under uniaxial stress a bar along the named direction with free sides, both by linear elasticity. Slopes are for the printed orientation under each equivalent plane or direction. The series takes at each sign the one that lowers the energy most, as if the defect could turn. Each charge is oriented and turned by itself, so the difference of two charges' printed slopes needn't be a level's. The values hold only for the printed form and its copies under the host's symmetry. Any form on an unlike site or along an unlike bond (basal instead of along c, or the reverse) wasn't strained, though it can lie close in energy and have slopes of the other sign.", "notes": ["At a biaxial strain of +2% in HSE06, the charge +1 may have changed its form, as its energy is 33 meV lower than the stresses account for."], "host_crystal": {"space_group": "P6_3mc", "a_b_c_Å": {"HSE06": [3.073, 3.073, 10.056], "DD-r²SCAN": [3.069, 3.069, 10.048], "r²SCAN": [3.078, 3.078, 10.077]}, "volume_per_atom_Å3": {"HSE06": 10.28, "DD-r²SCAN": 10.25, "r²SCAN": 10.33}, "bulk_modulus_GPa": {"HSE06": 233, "DD-r²SCAN": 235, "r²SCAN": 227}, "elastic_constants_in_HSE06_GPa": {"C11": 528, "C12": 115, "C13": 58, "C33": 577, "C44": 171, "C66": 207}, "band_gap_eV": {"HSE06": 3.15, "DD-r²SCAN": 3.51, "r²SCAN": 2.61}, "gap_under_pressure_meV_per_GPa": {"HSE06": 2.4, "DD-r²SCAN": 3.0, "r²SCAN": 2.2, "G₀W₀": 4.4}, "dipole_to_add_per_unit_charge_for_the_conduction_band_in_HSE06_eV": [-2.6, -2.6, 6.7, 0.0, 0.0, 0.0]}, "states": [{"charge": 1, "net_spin_μB": 1, "structure_in_HSE06": {"point_group_within_0.04_Å": "m", "in_words": "One Si has 4 Si at 2.16 to 2.24 Å, and lies on a site of C, which in the perfect crystal has 4 neighbours at a mean 1.88 Å. The host's other largest moves are Si by 0.32 Å and Si by 0.31 Å. The largest moments, in μB, are 0.21 on Si and 0.14 on Si.", "nearest_atoms_Å": ["Si 0.00 0.00 0.00", "Si 0.00 0.05 -2.16", "Si 1.78 -0.95 0.79", "Si -1.78 -0.95 0.79", "Si 0.00 2.10 0.79"]}, "elastic_dipole_eV": {"HSE06": [24.8, 16.6, 21.6, -1.2, 0.0, 0.0], "DD-r²SCAN": [25.4, 16.8, 22.2, -1.0, 0.0, 0.0], "r²SCAN": [25.2, 16.6, 21.9, -0.6, 0.0, 0.0]}, "relaxation_volume_Å3": {"HSE06": 14.5, "DD-r²SCAN": 14.6, "r²SCAN": 15.0}, "relaxation_volume_with_the_Fermi_level_at_the_conduction_band_Å3": {"HSE06": 14.9, "DD-r²SCAN": 15.1, "r²SCAN": 15.4}, "slopes_of_the_formation_energy": {"meV_per_%_of_biaxial_strain": {"(0 0 1)": {"HSE06": -371, "DD-r²SCAN": -381, "r²SCAN": -379}}, "meV_per_%_of_strain_under_uniaxial_stress": {"[1 0 0]": {"HSE06": -196, "DD-r²SCAN": -203, "r²SCAN": -203}, "[1 1 0], [0 1 0]": {"HSE06": -122, "DD-r²SCAN": -126, "r²SCAN": -126}}}}, {"charge": 0, "net_spin_μB": 0, "structure_in_HSE06": {"point_group_within_0.1_Å": "3m", "in_words": "One Si has 4 Si at 2.15 Å, and lies on a site of C, which in the perfect crystal has 4 neighbours at a mean 1.88 Å.", "nearest_atoms_Å": ["Si 0.00 0.00 0.00", "Si 0.00 2.02 0.74", "Si 1.75 -1.01 0.74", "Si -1.75 -1.01 0.74", "Si 0.00 0.00 -2.15"]}, "Bader_charges_and_volumes_in_HSE06": "Si +1.79 e and 8.0 Å³", "elastic_dipole_eV": {"HSE06": [22.4, 22.4, 22.7, 0.0, 0.0, 0.0], "DD-r²SCAN": [22.8, 22.8, 23.2, 0.0, 0.0, 0.0], "r²SCAN": [22.2, 22.2, 22.5, 0.0, 0.0, 0.0]}, "relaxation_volume_Å3": {"HSE06": 15.5, "DD-r²SCAN": 15.7, "r²SCAN": 15.8}, "slopes_of_the_formation_energy": {"meV_per_%_of_biaxial_strain": {"(0 0 1)": {"HSE06": -402, "DD-r²SCAN": -414, "r²SCAN": -405}}, "meV_per_%_of_strain_under_uniaxial_stress": {"[1 0 0], [1 1 0], [0 1 0]": {"HSE06": -159, "DD-r²SCAN": -165, "r²SCAN": -162}}}}], "levels": [{"transition": "(+1/0)", "above_the_valence_band_eV": {"HSE06": 0.38, "DD-r²SCAN": 0.52, "r²SCAN": 0.15}, "growth_of_its_distance_from_the_valence_band_meV_per_GPa": {"HSE06": 6, "DD-r²SCAN": 6, "r²SCAN": 5}, "growth_of_its_distance_from_the_conduction_band_meV_per_GPa": {"HSE06": -4, "DD-r²SCAN": -3, "r²SCAN": -3}}], "agreement_of_the_methods": "Each of the defect's volumes and slopes has 3 methods. Of the 9 that aren't close to zero, they agree on every sign, and their range is a median 3% of the largest size. They agree on the order of the charges' volumes.", "series_in_HSE06": {"hydrostatic_pressure": {"volume_change_%": [-1.5, 0.0, 1.5], "pressure_GPa": [3.6, 0.0, -3.38], "band_gap_eV": [3.154, 3.146, 3.137], "charge_+1": {"change_in_formation_energy_meV": [319, 0, -312], "the_same_at_the_conduction_band_meV": [327, 0, -321], "mean_distance_from_Si_to_its_4_nearest_Si_Å": [2.173, 2.182, 2.191]}, "charge_0": {"change_in_formation_energy_meV": [341, 0, -333], "mean_distance_from_Si_to_its_4_nearest_Si_Å": [2.14, 2.149, 2.157]}, "(+1/0)_above_the_valence_band_eV": [0.403, 0.381, 0.359]}, "biaxial_strain_on_(0 0 1)": {"strain_%": [-2.0, -1.0, 0.0, 1.0, 2.0], "stress_GPa": [-13.71, -6.58, 0.0, 6.06, 11.62], "volume_change_per_unit_strain": 1.8, "band_gap_eV": [2.986, 3.073, 3.146, 3.145, 3.042], "rise_of_the_valence_top_beyond_its_mean_slope_meV": [14, 3, 0, 62, 158], "charge_+1": {"change_in_formation_energy_meV": [754, 374, 0, -311, -668], "the_same_at_the_conduction_band_meV": [594, 301, 0, -312, -772], "mean_distance_from_Si_to_its_4_nearest_Si_Å": [2.161, 2.171, 2.182, 2.194, 2.21]}, "charge_0": {"change_in_formation_energy_meV": [823, 407, 0, -397, -782], "mean_distance_from_Si_to_its_4_nearest_Si_Å": [2.128, 2.138, 2.149, 2.159, 2.17]}, "(+1/0)_above_the_valence_band_eV": [0.45, 0.414, 0.381, 0.295, 0.267]}, "uniaxial_stress_along_[1 0 0]_unless_another_is_named": {"strain_%": [-1.0, 0.0, 1.0], "stress_GPa": [-5.12, 0.0, 4.87], "volume_change_per_unit_strain": 0.71, "band_gap_eV": [3.04, 3.146, 3.068], "rise_of_the_valence_top_beyond_its_mean_slope_meV": [55, 0, 50], "charge_+1": {"direction": ["[1 1 0]", null, "[1 0 0]"], "change_in_formation_energy_meV": [138, 0, -146], "the_same_at_the_conduction_band_meV": [33, 0, -224], "mean_distance_from_Si_to_its_4_nearest_Si_Å": [2.177, 2.182, 2.186]}, "charge_0": {"change_in_formation_energy_meV": [159, 0, -159], "mean_distance_from_Si_to_its_4_nearest_Si_Å": [2.145, 2.149, 2.153]}, "(+1/0)_above_the_valence_band_eV": [0.401, 0.381, 0.368]}}, "run_times": ["HSE06 relaxation and search for lower states of the perfect supercell, in the DFT code (400 atoms): 36 s on one H200.", "HSE06 relaxation and search for lower states, in the DFT code, 3 runs (400 atoms): 29 to 48 s each on one H200.", "HSE06 relaxations and searches for lower states under strain of the perfect supercell, in the DFT code, 3 runs (400 atoms): 63 to 113 s each on one H200.", "HSE06 relaxations and searches for lower states under strain of the perfect supercell, in the DFT code (400 atoms): 61 s on one H100.", "HSE06 relaxations and searches for lower states under strain, in the DFT code, 2 runs (400 atoms): 191 to 208 s each on one H200.", "DD-r²SCAN relaxation and search for lower states of the perfect supercell, in the DFT code (400 atoms): 45 s on one H100.", "DD-r²SCAN relaxation and search for lower states, in the DFT code, 2 runs (400 atoms): 53 to 54 s each on one H100.", "r²SCAN relaxation and search for lower states of the perfect supercell, in the DFT code (400 atoms): 122 s on 16 vCPUs (AMD EPYC).", "r²SCAN relaxation and search for lower states, in the DFT code, 2 runs (400 atoms): 174 to 344 s each on 16 vCPUs (AMD EPYC)."]}